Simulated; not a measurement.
{"material": "I4₁/amd TaBO₄(110) on F-43m GaN(110)", "family": "junctions of semiconductors and insulators", "design": {"substrate": "GaN F-43m", "film": "TaBO4", "fit": 1}, "method": "One abrupt interface between two stoichiometric slabs in vacuum, at 0 K, with the film strained to the substrate. Indices are on the axes of each space group's standard setting. Each crystal was relaxed beforehand in r²SCAN+rVV10 in VASP. The learned potential PET-MAD ranked its faces and endings, and with D3 chose the arrangement, and but for magnetic metals and some other magnets set the film's thinning and inner displacements and each slab's far face, which DFT holds as they are. r²SCAN+rVV10 in our DFT code (PAW, 480 eV, dipole correction) relaxed up to 6 Å on each side of the interface, and the same atoms of each slab alone, for up to three pairs of endings. The values are those of the pair with the highest work of separation less the cost of its two cuts, which is the potential's less what the bare slabs gain in DFT. Band edges are those of the unstrained bulk crystals in HSE06, plus any spin–orbit shift from r²SCAN in VASP, lined up by the atoms' potentials in each slab's middle, and followed to the interface along any field there.", "check_against_measurements": {"summary": "The valence offsets were compared with published measurements on 103 pairs, whatever face was measured, and the conduction offsets on 40, many of them derived from measured gaps. They were 0.91 and 0.93 eV off (root mean square). Half of the valence offsets were within 0.38 eV, but 19 missed by over 1 eV, and the worst by 3.9 eV. Sorted afterwards, those with a face that is said to be made neutral by a partly filled plane, or with a warning of a field, did no better than predicting no change, and those with a gap of over 6 eV were about 1.2 eV off. The work and the dipole are unchecked. About a fifth of the library was added after this comparison: most of its magnets, ordered alloys and semimetals, every crystal of over 24 atoms, and those with Pr, Nd or a noble gas.", "properties": {"valence offset": {"bar": "missed, with a mean error in a change of 0.92 eV, against a bar of 0.35 and 1.76 for predicting no change", "least_change_taken_as_resolved": "0.95 eV"}, "conduction offset": {"bar": "missed, with a mean error in a change of 0.70 eV, against a bar of 0.35 and 1.42 for predicting no change", "least_change_taken_as_resolved": "0.95 eV"}}}, "known_limit": "Our DFT code often warns that a k-mesh, which is shifted off Γ, lacks the crystal's symmetry. For 107 bulk crystals with that warning, the HSE06 gaps were within 0.1 eV of VASP's. Its effect on the slabs is untested.", "warnings": ["Nothing tests how far the two crystals would react in time, or whether this interface could be grown. Other faces, endings or oxygen contents can give very different values."], "substrate": {"formula": "GaN", "space_group": "F-43m", "lattice_lengths_A": [4.497, 4.497, 4.497], "face": "(110)", "cells_in_the_ending": 1, "outer_planes_before_relaxing": "GaN, GaN at 1.6 Å", "on_the_relaxed_bare_face": "each element's outermost atom lies at a depth of 0.0 Å for N and 0.2 Å for Ga", "hse06_gap_eV": 3.0, "r2scan_rvv10_gap_without_spin_orbit_coupling_eV": 2.14, "spin_orbit_coupling_included": true, "bare_ionisation_energy_eV": 6.66, "bare_electron_affinity_eV": 3.66}, "film": {"formula": "TaBO4", "space_group": "I4_1/amd", "lattice_lengths_A": [6.203, 6.203, 5.486], "face": "(110)", "cells_in_the_ending": 1, "outer_planes_before_relaxing": "O₂, TaB at 0.8 Å, O₂ at 1.6 Å, O₂ at 2.2 Å", "on_the_relaxed_bare_face": "each element's outermost atom lies at a depth of 0.0 Å for O, 0.7 Å for B and 1.0 Å for Ta", "note": "The lattice lengths are the unstrained crystal's, and the bare levels the strained film's.", "hse06_gap_eV": 5.29, "r2scan_rvv10_gap_without_spin_orbit_coupling_eV": 4.11, "spin_orbit_coupling_included": true, "bare_ionisation_energy_eV": 9.46, "bare_electron_affinity_eV": 4.17}, "fit": "3 cells of TaBO₄(110) on 5 of GaN(110), with [001] along [1-1-2], in 71.5 Å² and 264 atoms; the film is strained by +3.2% and −4.0% in the plane and +0.8% along its normal", "values": {"valence_offset_eV": -1.8, "conduction_offset_eV": 0.49, "work_of_separation_J_per_m2": 1.98, "shortest_distance_across_A": 1.88, "interface_dipole_eV": 1.0, "alignment": "straddling (type I), with the lower conduction edge in GaN and the higher valence edge in GaN"}, "standard_errors": {}, "definitions": {"valence_offset_eV": "The film's valence edge less the substrate's.", "conduction_offset_eV": "The film's conduction edge less the substrate's.", "work_of_separation_J_per_m2": "The energy to part the interface into two relaxed slabs, with the film still strained.", "shortest_distance_across_A": "The shortest distance between an atom of the substrate and one of the film.", "interface_dipole_eV": "How far joining raises the film's levels against the substrate's, from where a common vacuum level puts them."}, "search": ["the learned potential PET-MAD, with D3's dispersion, relaxed 32 placings, and has a work of separation of 1.96 J/m² for this one", "GaN ends, before relaxing and in one cell of its face, in GaN, GaN at 1.6 Å", "TaBO₄ ends, before relaxing and in one cell of its face, in O₂, TaB at 0.8 Å, O₂ at 1.6 Å, O₂ at 2.2 Å"], "other_endings": [], "bonding": "shortest distance across 1.88 Å (O–Ga, the film's atom first); contacts within 1.17 times their covalent radii and 0.7 Å of both atoms' shortest: O–Ga 8.4 per nm² at 1.88–2.10 Å, Ta–N 5.6 per nm² at 2.09–2.45 Å", "structure": {"cell_A": [[3.18, 4.497, 0.0], [-9.539, 8.993, 0.0], [0.0, 0.0, 50.4]], "symbols": "Ga N Ga N Ga N Ga N Ga N Ga N Ga N Ga N Ga N Ga N Ga N Ga N Ga N Ga N Ga N Ga N Ga N Ga N Ga N Ga N Ga N Ga N Ga N Ga N Ga N Ga N Ga N Ga N Ga N Ga N Ga N Ga N Ga N Ga N Ga N Ga N Ga N Ga N Ga N Ga N Ga N Ga N Ga N Ga N Ga N Ga N Ga N Ga N Ga N Ga N Ga N Ga N Ga N Ga N Ga N Ga N Ga N Ga N Ga N Ga N O O Ta B O O O O Ta B O O O O Ta B O O O O Ta B O O O O Ta B O O O O Ta B O O O O Ta B O O O O Ta B O O O O Ta B O O O O Ta B O O O O Ta B O O O O Ta B O O O O Ta B O O O O Ta B O O O O Ta B O O O O Ta B O O O O Ta B O O O O Ta B O O O O Ta B O O O O Ta B O O O O Ta B O O O O Ta B O O O O Ta B O O O O Ta B O O", "substrate_atoms": 120, "positions_from_the_learned_potential_A": [[-4.77, 11.46, 7.48], [-6.36, 7.86, 7.25], [-6.36, 9.01, 8.81], [-4.77, 10.11, 8.85], [-4.77, 11.25, 10.46], [-6.36, 12.38, 10.43], [-6.36, 8.99, 12.02], [-4.77, 10.12, 12.02], [-4.77, 11.24, 13.61], [-6.36, 12.37, 13.61], [-3.18, 8.99, 15.2], [-4.77, 10.12, 15.2], [-4.77, 11.24, 16.79], [-6.36, 7.87, 16.79], [-6.36, 8.99, 18.38], [-4.77, 10.12, 18.38], [-4.78, 11.24, 19.98], [-6.36, 12.37, 19.96], [-6.36, 8.97, 21.59], [-4.78, 10.12, 21.56], [-4.83, 11.23, 23.21], [-6.38, 12.4, 23.12], [-6.23, 8.8, 24.78], [-4.79, 10.07, 24.71], [-1.59, 6.96, 7.48], [-3.18, 3.36, 7.25], [-3.18, 4.51, 8.81], [-1.59, 5.61, 8.85], [-1.59, 6.75, 10.46], [-3.18, 7.88, 10.43], [-3.18, 4.5, 12.02], [-1.59, 5.62, 12.02], [-1.59, 6.74, 13.61], [-3.18, 7.87, 13.61], [-0.0, 4.5, 15.2], [-1.59, 5.62, 15.2], [-1.59, 6.74, 16.79], [-3.18, 3.37, 16.79], [-3.18, 4.5, 18.38], [-1.59, 5.62, 18.38], [-1.58, 6.75, 19.98], [-3.18, 7.86, 19.94], [-3.16, 4.53, 21.54], [-1.57, 5.64, 21.57], [-1.54, 6.8, 23.2], [-3.16, 7.84, 23.04], [-3.07, 4.63, 24.67], [-1.45, 5.72, 24.79], [-4.77, 6.96, 7.48], [-3.18, 7.86, 7.25], [-3.18, 9.01, 8.81], [-4.77, 5.61, 8.85], [-4.77, 6.75, 10.46], [-6.36, 7.88, 10.43], [-3.18, 8.99, 12.02], [-4.77, 5.62, 12.02], [-4.77, 6.74, 13.61], [-6.36, 7.87, 13.61], [-3.18, 4.5, 15.2], [-4.77, 5.62, 15.2], [-4.77, 6.74, 16.79], [-3.18, 7.87, 16.79], [-3.18, 8.99, 18.38], [-4.77, 5.62, 18.38], [-4.77, 6.75, 19.97], [-6.36, 7.87, 19.98], [-3.19, 9.01, 21.49], [-4.77, 5.63, 21.55], [-4.74, 6.74, 23.16], [-6.37, 7.8, 23.16], [-3.2, 9.07, 24.45], [-4.72, 5.62, 24.75], [1.59, 2.47, 7.48], [-6.36, 12.35, 7.25], [0.0, 0.02, 8.81], [-7.95, 10.11, 8.85], [1.59, 2.26, 10.46], [0.0, 3.38, 10.43], [0.0, 0.0, 12.02], [-7.95, 10.12, 12.02], [1.59, 2.25, 13.61], [0.0, 3.37, 13.61], [-6.36, 8.99, 15.2], [-7.95, 10.12, 15.2], [1.59, 2.25, 16.79], [-6.36, 12.37, 16.79], [0.0, 0.0, 18.38], [-7.95, 10.12, 18.38], [-7.94, 11.23, 19.98], [-0.0, 3.34, 19.93], [-0.0, 0.01, 21.54], [-7.94, 10.1, 21.58], [-7.92, 11.23, 23.2], [-0.03, 3.24, 22.99], [-0.1, 0.11, 24.65], [-8.01, 10.21, 24.83], [-1.59, 2.47, 7.48], [0.0, 3.36, 7.25], [0.0, 4.51, 8.81], [1.59, 5.61, 8.85], [-1.59, 2.26, 10.46], [-3.18, 3.38, 10.43], [0.0, 4.5, 12.02], [1.59, 5.62, 12.02], [-1.59, 2.25, 13.61], [-3.18, 3.37, 13.61], [3.18, 4.5, 15.2], [1.59, 5.62, 15.2], [-1.59, 2.25, 16.79], [-0.0, 3.37, 16.79], [0.0, 4.5, 18.38], [1.59, 5.62, 18.38], [-1.6, 2.24, 19.98], [-3.17, 3.38, 19.96], [-0.02, 4.47, 21.48], [1.56, 5.6, 21.56], [-1.66, 2.21, 23.19], [-3.15, 3.44, 23.13], [-0.05, 4.45, 24.38], [1.43, 5.58, 24.81], [-5.85, 9.7, 43.15], [-1.47, 6.5, 43.15], [-6.32, 8.1, 42.16], [-2.61, 5.86, 42.42], [-4.5, 9.15, 41.52], [-2.84, 7.06, 41.53], [-5.38, 7.06, 40.8], [-1.95, 9.15, 40.8], [-3.67, 8.1, 40.06], [-5.25, 5.85, 39.99], [-4.04, 6.23, 39.24], [-3.28, 9.98, 39.24], [-2.23, 7.73, 38.63], [-5.1, 8.48, 38.63], [-2.6, 5.86, 37.82], [-6.32, 8.1, 37.86], [-0.92, 6.91, 37.04], [-6.41, 9.3, 37.05], [-3.77, 9.3, 36.4], [-3.57, 6.91, 36.41], [-5.26, 5.85, 35.64], [-3.67, 8.1, 35.59], [-2.46, 8.49, 34.82], [-4.87, 7.71, 34.81], [-5.93, 9.96, 34.22], [-1.4, 6.24, 34.21], [-6.31, 8.1, 33.39], [-2.61, 5.85, 33.44], [-4.63, 9.16, 32.62], [-2.7, 7.05, 32.63], [-5.36, 7.05, 31.98], [-1.98, 9.16, 31.99], [-3.67, 8.1, 31.21], [-5.26, 5.85, 31.17], [-4.03, 6.21, 30.4], [-3.29, 9.97, 30.42], [-2.23, 7.72, 29.74], [-5.1, 8.46, 29.81], [-2.6, 5.84, 28.96], [-6.32, 8.12, 29.02], [-0.93, 6.9, 28.14], [-6.42, 9.34, 28.27], [-3.81, 9.33, 27.61], [-3.64, 6.85, 27.58], [-5.3, 5.84, 26.82], [-3.79, 8.09, 26.84], [-2.6, 8.36, 26.08], [-5.01, 7.76, 26.11], [1.57, 5.2, 43.15], [-6.77, 6.5, 43.15], [1.1, 3.61, 42.16], [-4.73, 10.35, 42.42], [2.92, 4.66, 41.52], [-4.96, 11.56, 41.53], [-7.5, 11.56, 40.8], [-7.25, 9.15, 40.8], [-5.79, 12.6, 40.06], [-7.37, 10.35, 39.99], [-6.16, 10.72, 39.24], [-8.58, 9.98, 39.24], [-7.53, 7.73, 38.63], [2.32, 3.98, 38.63], [-4.72, 10.35, 37.82], [1.1, 3.61, 37.86], [-6.22, 6.91, 37.04], [1.0, 4.8, 37.05], [-9.06, 9.3, 36.4], [-5.69, 11.41, 36.41], [-7.38, 10.35, 35.64], [-5.78, 12.6, 35.59], [-7.76, 8.49, 34.82], [-6.99, 12.21, 34.81], [1.49, 5.46, 34.22], [-3.52, 10.74, 34.21], [1.1, 3.61, 33.39], [-4.73, 10.35, 33.44], [2.79, 4.66, 32.62], [-4.82, 11.55, 32.63], [-7.47, 11.55, 31.98], [-7.28, 9.16, 31.99], [-5.79, 12.6, 31.21], [-7.37, 10.35, 31.17], [-6.16, 10.72, 30.44], [-8.59, 9.99, 30.39], [-7.53, 7.74, 29.81], [2.32, 3.98, 29.74], [-4.73, 10.35, 29.04], [1.08, 3.64, 28.97], [-6.23, 6.9, 28.25], [1.0, 4.84, 28.17], [-9.02, 9.35, 27.51], [-5.68, 11.4, 27.67], [-7.36, 10.42, 26.79], [-5.58, 12.55, 26.83], [-7.46, 8.33, 26.26], [-6.69, 12.24, 25.94], [-3.73, 5.2, 43.15], [0.65, 2.0, 43.15], [-1.02, 8.1, 42.16], [-0.49, 1.36, 42.42], [-2.38, 4.66, 41.52], [-0.72, 2.56, 41.53], [-0.08, 7.06, 40.8], [0.17, 4.65, 40.8], [-1.55, 3.61, 40.06], [0.04, 5.85, 39.99], [1.26, 6.23, 39.24], [-1.16, 5.48, 39.24], [-0.11, 3.23, 38.63], [-2.98, 3.98, 38.63], [-0.49, 1.36, 37.82], [-1.02, 8.1, 37.86], [1.2, 2.41, 37.04], [-4.29, 4.8, 37.05], [-1.65, 4.8, 36.4], [-1.45, 2.41, 36.41], [0.04, 5.85, 35.64], [-1.55, 3.61, 35.59], [-0.34, 3.99, 34.82], [-2.75, 3.22, 34.81], [-3.81, 5.46, 34.22], [0.72, 1.74, 34.21], [-1.02, 8.1, 33.39], [-0.49, 1.36, 33.44], [-2.51, 4.66, 32.62], [-0.58, 2.55, 32.63], [-0.06, 7.05, 31.98], [0.14, 4.66, 31.99], [-1.55, 3.6, 31.21], [0.04, 5.85, 31.17], [1.27, 6.22, 30.41], [-1.17, 5.48, 30.4], [-0.13, 3.24, 29.74], [-2.97, 3.96, 29.74], [-0.49, 1.35, 28.95], [-1.01, 8.08, 28.97], [1.18, 2.45, 28.14], [-4.29, 4.78, 28.15], [-1.62, 4.84, 27.52], [-1.49, 2.38, 27.55], [0.04, 5.88, 26.69], [-1.51, 3.59, 26.78], [-0.23, 3.82, 26.13], [-2.74, 3.33, 26.01]], "relaxed_positions_A": [[-4.77, 11.46, 7.48], [-6.36, 7.86, 7.25], [-6.36, 9.01, 8.81], [-4.77, 10.11, 8.85], [-4.77, 11.25, 10.46], [-6.36, 12.38, 10.43], [-6.36, 8.99, 12.02], [-4.77, 10.12, 12.02], [-4.77, 11.24, 13.61], [-6.36, 12.37, 13.61], [-3.18, 8.99, 15.2], [-4.77, 10.12, 15.2], [-4.77, 11.24, 16.79], [-6.36, 7.87, 16.79], [-6.36, 8.99, 18.38], [-4.77, 10.12, 18.38], [-4.78, 11.24, 19.98], [-6.36, 12.37, 19.96], [-6.36, 8.97, 21.58], [-4.79, 10.12, 21.56], [-4.84, 11.23, 23.21], [-6.38, 12.41, 23.12], [-6.23, 8.8, 24.78], [-4.79, 10.07, 24.71], [-1.59, 6.96, 7.48], [-3.18, 3.36, 7.25], [-3.18, 4.51, 8.81], [-1.59, 5.61, 8.85], [-1.59, 6.75, 10.46], [-3.18, 7.88, 10.43], [-3.18, 4.5, 12.02], [-1.59, 5.62, 12.02], [-1.59, 6.74, 13.61], [-3.18, 7.87, 13.61], [0.0, 4.5, 15.2], [-1.59, 5.62, 15.2], [-1.59, 6.74, 16.79], [-3.18, 3.37, 16.79], [-3.18, 4.5, 18.38], [-1.59, 5.62, 18.38], [-1.58, 6.75, 19.97], [-3.18, 7.86, 19.95], [-3.17, 4.53, 21.53], [-1.57, 5.64, 21.57], [-1.54, 6.8, 23.19], [-3.16, 7.84, 23.04], [-3.07, 4.62, 24.67], [-1.46, 5.72, 24.78], [-4.77, 6.96, 7.48], [-3.18, 7.86, 7.25], [-3.18, 9.01, 8.81], [-4.77, 5.61, 8.85], [-4.77, 6.75, 10.46], [-6.36, 7.88, 10.43], [-3.18, 8.99, 12.02], [-4.77, 5.62, 12.02], [-4.77, 6.74, 13.61], [-6.36, 7.87, 13.61], [-3.18, 4.5, 15.2], [-4.77, 5.62, 15.2], [-4.77, 6.74, 16.79], [-3.18, 7.87, 16.79], [-3.18, 8.99, 18.38], [-4.77, 5.62, 18.38], [-4.78, 6.75, 19.97], [-6.37, 7.87, 19.98], [-3.19, 9.01, 21.49], [-4.77, 5.62, 21.56], [-4.75, 6.74, 23.16], [-6.38, 7.8, 23.17], [-3.2, 9.07, 24.45], [-4.73, 5.62, 24.75], [1.59, 2.47, 7.48], [-6.36, 12.35, 7.25], [0.0, 0.02, 8.81], [-7.95, 10.11, 8.85], [1.59, 2.26, 10.46], [0.0, 3.38, 10.43], [0.0, 0.0, 12.02], [-7.95, 10.12, 12.02], [1.59, 2.25, 13.61], [0.0, 3.37, 13.61], [-6.36, 8.99, 15.2], [-7.95, 10.12, 15.2], [1.59, 2.25, 16.79], [-6.36, 12.37, 16.79], [0.0, 0.0, 18.38], [-7.95, 10.12, 18.38], [-7.94, 11.23, 19.98], [-0.0, 3.34, 19.93], [-0.01, 0.01, 21.54], [-7.94, 10.11, 21.59], [-7.92, 11.23, 23.2], [-0.04, 3.24, 23.0], [-0.11, 0.11, 24.65], [-8.02, 10.22, 24.84], [-1.59, 2.47, 7.48], [0.0, 3.36, 7.25], [0.0, 4.51, 8.81], [1.59, 5.61, 8.85], [-1.59, 2.26, 10.46], [-3.18, 3.38, 10.43], [0.0, 4.5, 12.02], [1.59, 5.62, 12.02], [-1.59, 2.25, 13.61], [-3.18, 3.37, 13.61], [3.18, 4.5, 15.2], [1.59, 5.62, 15.2], [-1.59, 2.25, 16.79], [0.0, 3.37, 16.79], [0.0, 4.5, 18.38], [1.59, 5.62, 18.38], [-1.6, 2.24, 19.97], [-3.17, 3.38, 19.97], [-0.02, 4.47, 21.48], [1.56, 5.6, 21.57], [-1.67, 2.21, 23.19], [-3.15, 3.44, 23.13], [-0.06, 4.45, 24.37], [1.42, 5.58, 24.81], [-5.85, 9.7, 43.16], [-1.47, 6.5, 43.16], [-6.31, 8.1, 42.17], [-2.6, 5.86, 42.43], [-4.49, 9.15, 41.53], [-2.84, 7.06, 41.55], [-5.38, 7.06, 40.81], [-1.95, 9.15, 40.82], [-3.66, 8.1, 40.08], [-5.25, 5.85, 40.0], [-4.04, 6.23, 39.25], [-3.28, 9.98, 39.25], [-2.22, 7.73, 38.64], [-5.1, 8.48, 38.64], [-2.6, 5.86, 37.83], [-6.31, 8.1, 37.88], [-0.92, 6.91, 37.06], [-6.41, 9.3, 37.06], [-3.76, 9.3, 36.42], [-3.57, 6.91, 36.42], [-5.25, 5.85, 35.65], [-3.66, 8.1, 35.61], [-2.45, 8.49, 34.83], [-4.87, 7.71, 34.83], [-5.93, 9.96, 34.23], [-1.39, 6.24, 34.23], [-6.31, 8.1, 33.41], [-2.6, 5.86, 33.45], [-4.63, 9.16, 32.63], [-2.7, 7.05, 32.64], [-5.35, 7.05, 31.99], [-1.98, 9.16, 32.0], [-3.66, 8.1, 31.23], [-5.25, 5.85, 31.18], [-4.03, 6.21, 30.42], [-3.28, 9.98, 30.44], [-2.23, 7.73, 29.77], [-5.09, 8.46, 29.82], [-2.59, 5.84, 28.98], [-6.32, 8.12, 29.04], [-0.92, 6.9, 28.17], [-6.41, 9.34, 28.28], [-3.8, 9.33, 27.63], [-3.62, 6.85, 27.59], [-5.29, 5.84, 26.84], [-3.78, 8.08, 26.85], [-2.6, 8.38, 26.08], [-5.0, 7.75, 26.12], [1.57, 5.2, 43.16], [-6.77, 6.5, 43.16], [1.11, 3.61, 42.17], [-4.72, 10.35, 42.43], [2.93, 4.66, 41.53], [-4.96, 11.56, 41.55], [-7.5, 11.56, 40.81], [-7.25, 9.15, 40.82], [-5.78, 12.6, 40.08], [-7.37, 10.35, 40.0], [-6.16, 10.72, 39.25], [-8.58, 9.98, 39.25], [-7.52, 7.73, 38.64], [2.32, 3.98, 38.64], [-4.72, 10.35, 37.83], [1.11, 3.61, 37.88], [-6.22, 6.91, 37.06], [1.01, 4.8, 37.06], [-9.06, 9.3, 36.42], [-5.69, 11.41, 36.42], [-7.37, 10.35, 35.65], [-5.78, 12.6, 35.61], [-7.75, 8.49, 34.83], [-6.99, 12.21, 34.83], [1.49, 5.46, 34.23], [-3.51, 10.74, 34.23], [1.11, 3.61, 33.41], [-4.72, 10.35, 33.45], [2.79, 4.66, 32.63], [-4.82, 11.55, 32.64], [-7.47, 11.55, 31.99], [-7.28, 9.16, 32.0], [-5.78, 12.6, 31.23], [-7.37, 10.35, 31.18], [-6.15, 10.72, 30.45], [-8.59, 9.99, 30.4], [-7.53, 7.74, 29.83], [2.32, 3.98, 29.75], [-4.73, 10.35, 29.05], [1.09, 3.64, 28.99], [-6.23, 6.9, 28.26], [1.0, 4.84, 28.19], [-9.02, 9.36, 27.52], [-5.67, 11.39, 27.67], [-7.35, 10.44, 26.8], [-5.57, 12.56, 26.84], [-7.45, 8.35, 26.27], [-6.68, 12.24, 25.95], [-3.73, 5.2, 43.16], [0.65, 2.0, 43.16], [-1.01, 8.1, 42.17], [-0.48, 1.36, 42.43], [-2.37, 4.66, 41.53], [-0.72, 2.56, 41.55], [-0.08, 7.06, 40.81], [0.17, 4.65, 40.82], [-1.54, 3.61, 40.08], [0.05, 5.85, 40.0], [1.26, 6.23, 39.25], [-1.16, 5.48, 39.25], [-0.1, 3.23, 38.64], [-2.98, 3.98, 38.64], [-0.48, 1.36, 37.83], [-1.01, 8.1, 37.88], [1.2, 2.41, 37.06], [-4.29, 4.8, 37.06], [-1.64, 4.8, 36.42], [-1.45, 2.41, 36.42], [0.05, 5.85, 35.65], [-1.54, 3.61, 35.61], [-0.33, 3.99, 34.83], [-2.75, 3.22, 34.83], [-3.81, 5.46, 34.23], [0.73, 1.74, 34.23], [-1.01, 8.1, 33.41], [-0.48, 1.36, 33.45], [-2.51, 4.66, 32.63], [-0.58, 2.56, 32.64], [-0.05, 7.05, 31.99], [0.14, 4.66, 32.0], [-1.54, 3.6, 31.23], [0.05, 5.85, 31.18], [1.27, 6.23, 30.42], [-1.17, 5.48, 30.41], [-0.12, 3.24, 29.76], [-2.96, 3.96, 29.76], [-0.48, 1.35, 28.97], [-1.01, 8.08, 28.99], [1.18, 2.45, 28.16], [-4.28, 4.78, 28.17], [-1.62, 4.84, 27.54], [-1.48, 2.38, 27.55], [0.05, 5.88, 26.71], [-1.51, 3.6, 26.79], [-0.22, 3.83, 26.14], [-2.74, 3.34, 26.02]], "largest_force_eV_per_A": 0.072}, "run_times": ["structure search with the learned potential PET-MAD and D3 (264 atoms): 738 s on 16 vCPUs (AMD EPYC).", "r²SCAN+rVV10 potentials and edges of a bulk crystal in our DFT code, 2 runs (2 to 12 atoms): 6 to 7 s each on 16 vCPUs (AMD EPYC).", "HSE06 band edges of a bulk crystal in our DFT code, 2 runs (2 to 12 atoms): 4 to 8 s each on 16 vCPUs (AMD EPYC).", "r²SCAN+rVV10 relaxation of a slab in our DFT code, 3 runs (120 to 264 atoms): 97 to 532 s each on 16 vCPUs (AMD EPYC, Intel Xeon).", "r²SCAN+rVV10 single point of a slab in our DFT code, 3 runs (120 to 264 atoms): 52 to 400 s each on 16 vCPUs (AMD EPYC, Intel Xeon)."]}